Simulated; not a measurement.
{"material": "Fm-3m PrN(100) on P4₂/mnm PbO₂(100)", "family": "junctions of semiconductors and insulators", "design": {"substrate": "PbO2", "film": "PrN", "fit": 1}, "method": "Our DFT code. r²SCAN+rVV10 with PAW at 480 eV and a dipole correction, on two stoichiometric slabs that meet at one interface, in vacuum. A metal's slab is about 12 Å thick, and another's about 18 to 22 Å, or less in the densest crystals. The learned potential PET-MAD, with D3, thins the strained film, relaxes each slab's far face, and searches the placings of a few stored endings. It moves a magnetic metal, and some other magnets, only as a whole, and those thin as a usual metal does. For up to three pairs of endings, DFT then relaxes up to 6 Å on each side of the interface, with the rest of the film rigid, and the same atoms of each slab alone. The values are those of the pair with the highest work of separation less the cost of its two cuts, which is the potential's less what the bare slabs gain in DFT. Band edges are the unstrained bulk crystals' in HSE06, plus spin–orbit shifts from r²SCAN in VASP where an element is as heavy as Cu (in a magnet, only with Se, Br, Te or I). They are lined up by the atoms' potentials in each slab's middle, and followed to the interface along any field there. Where a metal's carriers enter r²SCAN's own bands, they are read just behind the relaxed atoms. The crystals were relaxed once beforehand in VASP's r²SCAN+rVV10, and PET-MAD ranked their faces.", "check_against_measurements": {"summary": "The valence offsets were compared with published measurements on 103 pairs, whatever face was measured, and the conduction offsets on 40, many of them derived from measured gaps. They were 0.91 and 0.93 eV off (root mean square). Half of the valence offsets were within 0.38 eV, but 19 missed by over 1 eV, and the worst by 3.9 eV. Sorted afterwards, those with a face that is said to be made neutral by a partly filled plane, or with a warning of a field, did no better than predicting no change, and those with a gap of over 6 eV were about 1.2 eV off. The work and the dipole are unchecked. About a fifth of the library was added after this comparison: most of its magnets, ordered alloys and semimetals, every crystal of over 24 atoms, and those with Pr, Nd or a noble gas.", "properties": {"valence offset": {"bar": "missed, with a mean error in a change of 0.92 eV, against a bar of 0.35 and 1.76 for predicting no change", "least_change_taken_as_resolved": "0.95 eV"}, "conduction offset": {"bar": "missed, with a mean error in a change of 0.70 eV, against a bar of 0.35 and 1.42 for predicting no change", "least_change_taken_as_resolved": "0.95 eV"}}}, "no_result": "PbO₂ has no gap in HSE06 with spin–orbit coupling.", "run_times": ["r²SCAN+rVV10 potentials and edges of a bulk crystal in our DFT code, 2 runs (2 to 6 atoms): 4 to 19 s each on 16 vCPUs (AMD EPYC, Intel Xeon).", "HSE06 band edges of a bulk crystal in our DFT code (6 atoms): 9 s on 16 vCPUs (AMD EPYC).", "HSE06 band edges of a bulk crystal in our DFT code (2 atoms): 28 s on 16 vCPUs (AMD EPYC).", "structure search with the learned potential PET-MAD and D3 (153 atoms): 304 s on 16 vCPUs (AMD EPYC)."]}